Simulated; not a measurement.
{"series": "Wet etching by two HF, with 3 further water molecules: Si(SiH₃)–SiH₃, with OH or F on the centre", "what_changes": "the number of F groups on the centre", "about": "These values are gathered from the members' own records, and the series may have further members that aren't given here. A pair of members is compared in the methods that have both. The methods disagree on it if two put it in opposite orders, each by more than any stated margin, and it's otherwise too close to tell if one is within that margin. Signs are counted likewise. A percentage is null where the mean size is within the margin. Agreement between methods doesn't show that they're right.", "quantities": [{"quantity": "the free-energy barrier at 25 °C, in kJ/mol, as the largest rise from the separate reactants, their complex or an intermediate", "methods_and_checks": ["Each cluster is a free molecule, whose name gives the bond that breaks after a dash, or as atoms 1 and 2 of its SMILES, and one step's rate isn't a film's etch rate. The functionals' values are def2-TZVPD single points by PySCF 2.15.1, in SMD water unless another continuum is named, on B3LYP-D4's structures, which a learned potential proposed, and with B3LYP-D4's vibrations. Any CCSD(T) is Psi4 1.11's DLPNO, with MP2's correction to the basis limit and ωB97M-V's solvation. The separate reactants are the cluster alone, and the etchant with its waters, each at 1 mol/L but for water, which is pure. Every method's barrier is along the path whose top is the lowest found by ωB97M-V, though it may start from a minimum beside that path, and every method's highest free energy is on that same path, which needn't be the lowest by the other methods. These calculations missed their check against measurements. ωB97M-V's barriers are 13 kJ/mol (17%) off on average for molecules in water, and order 49 of 53 clearly different pairs rightly, but its differences are about as far off as the measured ones are large. Against films' etch rates it's 27 kJ/mol (30%) off for Si, Ge and their compounds, and 44 (54%) too low for metals' oxides. It orders only 24 of 35 clear pairs of films rightly, and wrongly makes nitride faster than silica in dilute HF, and Ge slower than Si in H₂O₂.", "The etchant's parts start together, and the cost of bringing them together from a dilute bath is left out."], "members": [{"member": "Si(SiH₃)(OH)₂–SiH₃", "note": "Associative. Its zero leaves out the coming together of HF and HF from a dilute bath, whose free energy is +4 kJ/mol by ωB97M-V at 1 mol/L, from three waters round each.", "ωB97M-V": 74.7, "PBE0-D3(BJ)": 77.4, "r²SCAN-D4": 71.8, "LC-ωPBE-D3(BJ)": 94.7, "CCSD(T)": 86.9, "ωB97M-V in C-PCM": 85.1}, {"member": "Si(SiH₃)F₂–SiH₃", "note": "Associative. Its zero leaves out the coming together of HF and HF from a dilute bath, whose free energy is +4 kJ/mol by ωB97M-V at 1 mol/L, from three waters round each. Its record lists a doubt.", "ωB97M-V": 89.6, "PBE0-D3(BJ)": 92.9, "r²SCAN-D4": 83.2, "LC-ωPBE-D3(BJ)": 107.8, "CCSD(T)": 104.1, "ωB97M-V in C-PCM": 106.0}], "agreement": {"margin": 4.0, "all methods": {"on_each_member's_sign": {"agree": 2, "disagree": 0}, "on_each_pair's_order": {"agree": 1, "disagree": 0}}, "PBE0-D3(BJ) against ωB97M-V": {"on_each_member's_sign": {"agree": 2, "disagree": 0}, "on_each_pair's_order": {"agree": 1, "disagree": 0}, "mean_difference": 3.0, "mean_absolute_difference_as_percent_of_the_mean_size": 3.7, "mean_absolute_difference_in_changes_between_members_as_percent_of_their_mean_size": 4.0}, "r²SCAN-D4 against ωB97M-V": {"on_each_member's_sign": {"agree": 2, "disagree": 0}, "on_each_pair's_order": {"agree": 1, "disagree": 0}, "mean_difference": -4.65, "mean_absolute_difference_as_percent_of_the_mean_size": 5.7, "mean_absolute_difference_in_changes_between_members_as_percent_of_their_mean_size": 23.5}, "LC-ωPBE-D3(BJ) against ωB97M-V": {"on_each_member's_sign": {"agree": 2, "disagree": 0}, "on_each_pair's_order": {"agree": 1, "disagree": 0}, "mean_difference": 19.1, "mean_absolute_difference_as_percent_of_the_mean_size": 23.3, "mean_absolute_difference_in_changes_between_members_as_percent_of_their_mean_size": 12.1}, "CCSD(T) against ωB97M-V": {"on_each_member's_sign": {"agree": 2, "disagree": 0}, "on_each_pair's_order": {"agree": 1, "disagree": 0}, "mean_difference": 13.4, "mean_absolute_difference_as_percent_of_the_mean_size": 16.3, "mean_absolute_difference_in_changes_between_members_as_percent_of_their_mean_size": 15.4}, "ωB97M-V in C-PCM against ωB97M-V": {"on_each_member's_sign": {"agree": 2, "disagree": 0}, "on_each_pair's_order": {"agree": 1, "disagree": 0}, "mean_difference": 13.4, "mean_absolute_difference_as_percent_of_the_mean_size": 16.3, "mean_absolute_difference_in_changes_between_members_as_percent_of_their_mean_size": 40.3}}}, {"quantity": "the path's highest free energy above the separate reactants at 25 °C, in kJ/mol", "methods_and_checks": ["Each cluster is a free molecule, whose name gives the bond that breaks after a dash, or as atoms 1 and 2 of its SMILES, and one step's rate isn't a film's etch rate. The functionals' values are def2-TZVPD single points by PySCF 2.15.1, in SMD water unless another continuum is named, on B3LYP-D4's structures, which a learned potential proposed, and with B3LYP-D4's vibrations. Any CCSD(T) is Psi4 1.11's DLPNO, with MP2's correction to the basis limit and ωB97M-V's solvation. The separate reactants are the cluster alone, and the etchant with its waters, each at 1 mol/L but for water, which is pure. Every method's barrier is along the path whose top is the lowest found by ωB97M-V, though it may start from a minimum beside that path, and every method's highest free energy is on that same path, which needn't be the lowest by the other methods. These calculations missed their check against measurements. ωB97M-V's barriers are 13 kJ/mol (17%) off on average for molecules in water, and order 49 of 53 clearly different pairs rightly, but its differences are about as far off as the measured ones are large. Against films' etch rates it's 27 kJ/mol (30%) off for Si, Ge and their compounds, and 44 (54%) too low for metals' oxides. It orders only 24 of 35 clear pairs of films rightly, and wrongly makes nitride faster than silica in dilute HF, and Ge slower than Si in H₂O₂.", "The etchant's parts start together, and the cost of bringing them together from a dilute bath is left out."], "members": [{"member": "Si(SiH₃)(OH)₂–SiH₃", "ωB97M-V": 74.7, "PBE0-D3(BJ)": 77.4, "r²SCAN-D4": 71.8, "LC-ωPBE-D3(BJ)": 94.7, "CCSD(T)": 86.9, "ωB97M-V in C-PCM": 85.1}, {"member": "Si(SiH₃)F₂–SiH₃", "ωB97M-V": 89.6, "PBE0-D3(BJ)": 92.9, "r²SCAN-D4": 83.2, "LC-ωPBE-D3(BJ)": 107.8, "CCSD(T)": 104.1, "ωB97M-V in C-PCM": 106.0}], "agreement": {"margin": 4.0, "all methods": {"on_each_member's_sign": {"agree": 2, "disagree": 0}, "on_each_pair's_order": {"agree": 1, "disagree": 0}}, "PBE0-D3(BJ) against ωB97M-V": {"on_each_member's_sign": {"agree": 2, "disagree": 0}, "on_each_pair's_order": {"agree": 1, "disagree": 0}, "mean_difference": 3.0, "mean_absolute_difference_as_percent_of_the_mean_size": 3.7, "mean_absolute_difference_in_changes_between_members_as_percent_of_their_mean_size": 4.0}, "r²SCAN-D4 against ωB97M-V": {"on_each_member's_sign": {"agree": 2, "disagree": 0}, "on_each_pair's_order": {"agree": 1, "disagree": 0}, "mean_difference": -4.65, "mean_absolute_difference_as_percent_of_the_mean_size": 5.7, "mean_absolute_difference_in_changes_between_members_as_percent_of_their_mean_size": 23.5}, "LC-ωPBE-D3(BJ) against ωB97M-V": {"on_each_member's_sign": {"agree": 2, "disagree": 0}, "on_each_pair's_order": {"agree": 1, "disagree": 0}, "mean_difference": 19.1, "mean_absolute_difference_as_percent_of_the_mean_size": 23.3, "mean_absolute_difference_in_changes_between_members_as_percent_of_their_mean_size": 12.1}, "CCSD(T) against ωB97M-V": {"on_each_member's_sign": {"agree": 2, "disagree": 0}, "on_each_pair's_order": {"agree": 1, "disagree": 0}, "mean_difference": 13.4, "mean_absolute_difference_as_percent_of_the_mean_size": 16.3, "mean_absolute_difference_in_changes_between_members_as_percent_of_their_mean_size": 15.4}, "ωB97M-V in C-PCM against ωB97M-V": {"on_each_member's_sign": {"agree": 2, "disagree": 0}, "on_each_pair's_order": {"agree": 1, "disagree": 0}, "mean_difference": 13.4, "mean_absolute_difference_as_percent_of_the_mean_size": 16.3, "mean_absolute_difference_in_changes_between_members_as_percent_of_their_mean_size": 40.3}}}]}